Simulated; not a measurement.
{"film": "amorphous In–Ga–Zn oxide (In:Ga:Zn = 3:2:1)", "defect": "one H in an oxygen vacancy", "series": "Single H atoms in oxygen vacancies in amorphous In–Ga–Zn oxide (In:Ga:Zn = 3:2:1), from site to site", "method": "Plane-wave PAW DFT in our DFT code, at the one k-point (¼, ¼, ¼) and at the film's own fixed lattice. r²SCAN found the structures, with the middle of a smooth cutoff at 330 eV in the searches and then at 540 eV. HSE06, DD-PBE0 and HISS are single points at those structures, at 510 eV. DD-PBE0 has 1/ε∞ = 0.267 of exact exchange, by the film's calculated ε∞, and HISS is a double range-separated hybrid. An even number of electrons was relaxed without spin, and then tested for a lower magnetic state in r²SCAN, but in the hybrids only at saddles with a narrow gap. \"HSE06, relaxed\" is no single point, but has each structure converged again in HSE06. At each charge DFT relaxed starting structures about the site, and for a full shell that stayed there a learned potential proposed more. The lowest form at the site was taken, which needn't be the lowest in the cell. Where hops were searched, it then settled, step by step, into any lower minimum that it reaches with its electrons kept, either over less than 0.2 eV or, if that minimum is no hop away, by a way no higher than its lowest hop. Values are for the settled form unless they say otherwise. Only forms with the H on metal were searched, and a hydroxyl beside trapped electrons may lie lower. Further electrons count as the defect's if a metal within 4.2 Å of the H has a good share of them, so their trap may be a new bond beside it. Some starts at −1 moved metals or an O by 1 to 3 Å to make room for one, and how fast such a form arises is unknown. The learned potential followed up only the first round of those starts, and only where that gave a new or lower form. A hop moves an O or H by over 1.5 Å to another site, or changes what an H is bonded to. It keeps any trapped electrons at every minimum and saddle on its way, and in r²SCAN has a barrier back of at least 0.15 eV. Its barrier is r²SCAN's highest saddle over the start, with no zero-point energy or correction for images. Where it has several, those within 0.1 eV of that one were tested too, and some lower ones, as where its prefactor is large. Its rate adds the waiting time over any of them that lengthens the wait by a quarter or more in some method. An untested one may still be the slowest. A rate is along that one way, and counts no time in any minimum but the start. A hop's end may fall further. A single hop may be undone, so these aren't the activation energies of diffusion. Climbing-image nudged elastic bands (NEBs) ran towards the likeliest neighbouring minima. A saddle was sought at each hump, and any that converged was relaxed down both sides, until saddles, or NEBs with no hump, joined the two ends, or a few rounds had run. The lowest hops found are given, with each sort of end in turn. Rates are from harmonic transition-state theory with quantum modes and no thermal expansion, times Skodje and Truhlar's tunnelling factor for a parabolic barrier. A prefactor is one saddle's rate divided by exp(−barrier/kT), so it includes the zero-point energy, which the barrier leaves out. Every method's rate has r²SCAN's prefactor, in which any other mode within 15 cm⁻¹ of zero counts as 15. The modes are the whole cell's, at the lower cutoff. Structures and charges are r²SCAN's. In, Ga and Zn count as bonded to O within 2.65, 2.35 and 2.5 Å, and to H within 2.45, 2.2 and 2.25. A bond to O is broken or made if it passes that by 0.15 Å on both sides. Coordinates are in Å from the O, the vacant site, the H or the middle of two H.", "film's_making": "The film is modelled by 8 cubic, periodic and stoichiometric cells of 174 atoms, with no surface and no hydrogen of their own. A learned potential cooled each from a melt, at 10 K/ps from 1,900 to 700 K, at no pressure. r²SCAN relaxed the cells to zero pressure, though a cube keeps a shear stress of about 1 GPa, and aged them: it put a vacancy (neutral, and +2) or a proton at each O, or a hydride beside each metal atom, relaxed, undid that and relaxed again, and kept any form that was over 0.04 eV lower with no O–O or metal–metal bond. A wider search can still find lower ones. A sputtered or ALD film isn't made so, and its structure may differ.", "known_errors": "At 34 sites r²SCAN's search was repeated with twice the effort and another seed. Of their 50 lowest barriers, 37 stayed within 0.05 eV. The rest moved by a median of 24%, and three several-fold, mostly as the defect began in another form. At the full cutoff and with opposite finite differences, 12 hops' r²SCAN prefactors moved by 0.08 of a decade (root mean square; 20%), but the harmonic approximation itself wasn't tested. Converged again in cells eight times as large, in r²SCAN at the lower cutoff, 61 barriers moved by 0.10 eV (root mean square; 12% of their mean), and most where the defect rearranges the film widely. Nine more had saddles whose filled level lay over r²SCAN's conduction edge or within 0.3 eV of it, and at least four of those ionised. Even with their electrons kept at the defect, the nine fell by 25% on average (17% in HSE06 at those structures), and two by over 75%. At the same structures, 31 r²SCAN barriers differed in VASP by 0.05 eV (root mean square; 6%). Against the RPA at the same structures, 36 barriers of defects with H were on average 12% lower in r²SCAN, and 7 to 8% in HSE06 and DD-PBE0, while HISS's scattered by 12%. For 24 of bare vacancies, the root mean square difference was 5% in HSE06 and DD-PBE0, 10% in r²SCAN and 14% in HISS.", "lab_check": "We found no measured barrier or rate that is known to be this defect's, so these values are unchecked. Models of films' anneals and transistors' drift that were built on like calculations have missed their tests against measurements.", "cell": {"atoms": "In36 Ga24 Zn12 O102", "side_Å": 13.07, "film's_density_g/cm³": 6.15}, "site": "cell 1, site 159 (In2Ga2), an O that was chosen at random, apart from its cell's others", "charges": [{"charge": "+1", "start": {"vacant_O_site_in_the_perfect_film": {"its_metals_(and_how_many_O_each_has)": "Ga at 1.98 Å (5 O), Ga at 2.11 Å (5 O), In at 2.12 Å (5 O), In at 2.19 Å (6 O)", "Bader_charge_e": -1.3, "electron's_potential_energy_over_the_mean_at_O_eV": -0.21}, "hydrogen_is": "H on metal", "hydrogen": [{"nearest_O_Å": 2.657, "its_metals": "In at 1.93 Å (5 O), In at 1.97 Å (5 O)", "Bader_charge_e": -0.46}]}, "search": "36 relaxations at neighbouring places, 20 NEBs and 31 saddles", "hops": [{"hop": "H moves among the metals", "saddles_on_the_way": 1, "H_moves_Å": [2.41], "film's_change": {"furthest_move": "O by 2.43 Å", "move_over_0.5_Å": "4 O and 1 In", "bonds_broken": "3 In–O and 1 Zn–O", "bonds_made": "2 In–O, 1 Ga–O and 1 Zn–O"}, "saddle": {"its_unstable_mode_moves_most": "O", "hydrogen": [{"nearest_O_Å": 2.415, "its_metals": "In at 1.89 Å (5 O), In at 2.00 Å (5 O)", "Bader_charge_e": -0.45}], "moving_O's_metals": "In at 2.01 Å (5 O), In at 2.04 Å (5 O)", "atoms_within_3.5_Å_of_the_moving_O_xyz": "O 0.00 0.00 0.00; In -0.09 -1.99 -0.26; In -1.17 1.03 1.32; O 2.68 -0.12 0.28; Ga 1.92 0.44 1.87; H -1.50 -0.46 2.44; O 0.75 1.83 2.15; O -0.92 2.87 0.21; O 1.25 -2.18 -1.90; In -0.35 2.65 -1.77; O 1.54 2.65 -0.96; Ga 2.81 1.29 -0.96; O -3.18 0.67 0.53; O -2.33 -2.40 0.89", "imaginary_wavenumber_cm⁻¹": 122}, "end": {"hydrogen_is": "H on metal", "hydrogen": [{"nearest_O_Å": 2.509, "its_metals": "In at 1.88 Å (5 O), In at 2.04 Å (5 O)", "Bader_charge_e": -0.45}]}, "end_over_the_start_eV": {"r²SCAN": 0.28, "HSE06": 0.05, "DD-PBE0": 0.0, "HISS": -0.32, "HSE06, relaxed": 0.05}, "barrier_eV": {"r²SCAN": 0.83, "HSE06": 0.6, "DD-PBE0": 0.57, "HISS": 0.32, "HSE06, relaxed": 0.62}, "barrier's_range_across_methods": {"eV": 0.51, "percent_of_their_mean": 87}, "zero-point_change_eV": 0.08, "rates": {"100 °C": {"prefactor_THz": 0.57, "log10_of_the_rate_per_second": {"r²SCAN": 0.5, "HSE06": 3.6, "DD-PBE0": 4.1, "HISS": 7.4, "HSE06, relaxed": 3.4}, "range_in_decades": 6.9, "H's_rate_over_D's": 0.9}, "250 °C": {"prefactor_THz": 0.89, "log10_of_the_rate_per_second": {"r²SCAN": 3.9, "HSE06": 6.1, "DD-PBE0": 6.5, "HISS": 8.8, "HSE06, relaxed": 6.0}, "range_in_decades": 4.9, "H's_rate_over_D's": 1.0}, "400 °C": {"prefactor_THz": 1.1, "log10_of_the_rate_per_second": {"r²SCAN": 5.8, "HSE06": 7.5, "DD-PBE0": 7.8, "HISS": 9.6, "HSE06, relaxed": 7.4}, "range_in_decades": 3.8, "H's_rate_over_D's": 1.0}}}, {"hop": "from H on metal to a hydroxyl", "saddles_on_the_way": 1, "H_moves_Å": [3.36], "film's_change": {"furthest_move": "Zn by 1.01 Å", "move_over_0.5_Å": "1 Zn, 2 O and 1 In", "bonds_broken": "1 In–O and 1 Zn–O", "bonds_made": "1 In–O, 1 Ga–O and 1 Zn–O"}, "saddle": {"its_unstable_mode_moves_most": "H", "hydrogen": [{"nearest_O_Å": 1.478, "its_metals": "In at 2.00 Å (4 O), In at 2.15 Å (5 O)", "Bader_charge_e": -0.1}], "atoms_within_3.5_Å_of_the_moving_H_xyz": "H 0.00 0.00 0.00; O -1.10 -0.98 -0.02; In 1.29 -0.34 -1.49; In 0.17 2.15 -0.06; In -2.37 0.40 0.93; In -0.18 -2.42 1.14; O 1.81 -2.05 0.17; O -1.96 1.93 -0.46; O 0.39 1.54 -2.29; O 0.87 -1.33 2.62; O 0.14 -1.71 -2.58; Zn -1.67 -1.77 -2.02; Ga 2.48 -1.28 1.73", "imaginary_wavenumber_cm⁻¹": 1237}, "end": {"hydrogen_is": "a hydroxyl", "hydrogen": [{"nearest_O_Å": 0.988, "next_O_Å": 1.87, "between_those_O_Å": 2.82, "nearest_O's_metals": "In at 2.08 Å (5 O), In at 2.11 Å (5 O)", "Bader_charge_e": 0.62}], "trapped_electrons": {"of_the_highest_filled_level": "In with 4 O has 17% (and gains 0.54 e), In with 4 O has 17% (and gains 0.55 e)", "closest_of_those_metals": "In–In at 2.85 Å, against 3.23 in the perfect film"}}, "end_over_the_start_eV": {"r²SCAN": -0.15, "HSE06": -0.16, "DD-PBE0": -0.12, "HISS": 0.17, "HSE06, relaxed": -0.18}, "barrier_eV": {"r²SCAN": 1.07, "HSE06": 1.13, "DD-PBE0": 1.16, "HISS": 1.36, "HSE06, relaxed": 1.14}, "barrier's_range_across_methods": {"eV": 0.29, "percent_of_their_mean": 25}, "zero-point_change_eV": -0.07, "rates": {"100 °C": {"prefactor_THz": 290.0, "log10_of_the_rate_per_second": {"r²SCAN": 0.0, "HSE06": -0.8, "DD-PBE0": -1.3, "HISS": -3.9, "HSE06, relaxed": -0.9}, "range_in_decades": 3.9, "H's_rate_over_D's": 3.3}, "250 °C": {"prefactor_THz": 110.0, "log10_of_the_rate_per_second": {"r²SCAN": 3.7, "HSE06": 3.1, "DD-PBE0": 2.8, "HISS": 0.9, "HSE06, relaxed": 3.1}, "range_in_decades": 2.8, "H's_rate_over_D's": 2.0}, "400 °C": {"prefactor_THz": 79.0, "log10_of_the_rate_per_second": {"r²SCAN": 5.9, "HSE06": 5.4, "DD-PBE0": 5.2, "HISS": 3.7, "HSE06, relaxed": 5.4}, "range_in_decades": 2.2, "H's_rate_over_D's": 1.7}}}, {"hop": "from H on metal to a hydroxyl", "saddles_on_the_way": 1, "H_moves_Å": [1.74], "film's_change": {"furthest_move": "O by 0.69 Å", "move_over_0.5_Å": "3 O", "bonds_broken": "1 In–O and 1 Zn–O"}, "saddle": {"its_unstable_mode_moves_most": "H", "hydrogen": [{"nearest_O_Å": 1.438, "next_O_Å": 2.66, "between_those_O_Å": 3.08, "nearest_O's_metals": "Ga at 1.92 Å (4 O), Zn at 1.96 Å (4 O), In at 2.20 Å (5 O)", "its_metals": "In at 2.12 Å (5 O)", "Bader_charge_e": 0.01}], "atoms_within_3.5_Å_of_the_moving_H_xyz": "H 0.00 0.00 0.00; O 0.11 -1.07 0.96; In -0.40 1.79 -1.06; Ga 1.89 -1.50 0.40; O -1.73 -1.35 -1.50; Zn -0.77 -0.45 2.60; O 2.63 0.09 0.90; O 1.14 -2.31 -1.11; In -0.85 -2.67 -0.20; In 0.35 -0.80 -2.68; In -2.92 0.04 -0.37; O -2.38 0.48 1.76; Ga 2.73 1.43 -0.34; O 1.49 2.75 -0.23; O -1.20 3.12 0.49; O -2.55 1.66 -1.62", "imaginary_wavenumber_cm⁻¹": 1309}, "end": {"hydrogen_is": "a hydroxyl", "hydrogen": [{"nearest_O_Å": 0.976, "next_O_Å": 2.57, "between_those_O_Å": 2.74, "nearest_O's_metals": "Zn at 2.02 Å (4 O), Ga at 2.05 Å (4 O), In at 2.34 Å (5 O)", "Bader_charge_e": 0.53}], "trapped_electrons": {"of_the_highest_filled_level": "In with 4 O has 15% (and gains 0.61 e), In with 3 O has 14% (and gains 0.52 e)", "closest_of_those_metals": "In–In at 2.84 Å, against 3.23 in the perfect film"}}, "end_over_the_start_eV": {"r²SCAN": 0.25, "HSE06": 0.15, "DD-PBE0": 0.16, "HISS": 0.25, "HSE06, relaxed": 0.15}, "barrier_eV": {"r²SCAN": 1.18, "HSE06": 1.24, "DD-PBE0": 1.28, "HISS": 1.48, "HSE06, relaxed": 1.26}, "barrier's_range_across_methods": {"eV": 0.3, "percent_of_their_mean": 23}, "zero-point_change_eV": -0.08, "rates": {"100 °C": {"prefactor_THz": 1100.0, "log10_of_the_rate_per_second": {"r²SCAN": -0.9, "HSE06": -1.8, "DD-PBE0": -2.2, "HISS": -4.9, "HSE06, relaxed": -2.0}, "range_in_decades": 4.1, "H's_rate_over_D's": 4.2}, "250 °C": {"prefactor_THz": 330.0, "log10_of_the_rate_per_second": {"r²SCAN": 3.2, "HSE06": 2.5, "DD-PBE0": 2.2, "HISS": 0.3, "HSE06, relaxed": 2.4}, "range_in_decades": 2.9, "H's_rate_over_D's": 2.2}, "400 °C": {"prefactor_THz": 210.0, "log10_of_the_rate_per_second": {"r²SCAN": 5.5, "HSE06": 5.0, "DD-PBE0": 4.8, "HISS": 3.3, "HSE06, relaxed": 4.9}, "range_in_decades": 2.2, "H's_rate_over_D's": 1.8}}}]}], "note_on_the_runs": "A run of rough relaxations has up to four, with the time of all and the steps of the longest.", "run_times": ["rough r²SCAN relaxations of a search, in our DFT code, 9 runs (174 atoms): 295 to 709 s each on 8 vCPUs (AMD EPYC).", "rough r²SCAN bands, with their saddles and descents, in our DFT code, 20 runs (174 atoms): 77 to 1,859 s each on 8 vCPUs (AMD EPYC).", "r²SCAN saddle search and single point, in our DFT code, 3 runs (174 atoms): 225 to 342 s each on 8 vCPUs (AMD EPYC).", "single points in HSE06, DD-PBE0, HISS, with the search for lower states, in our DFT code, 6 runs (174 atoms): 38 to 61 s each on one H200.", "HSE06 saddle search and single point, in our DFT code, 3 runs (174 atoms): 27 to 30 s each on one H200.", "r²SCAN relaxation and single point, in our DFT code, 3 runs (174 atoms): 167 to 195 s each on 8 vCPUs (AMD EPYC).", "HSE06 relaxation and single point, in our DFT code, 3 runs (174 atoms): 21 to 26 s each on one H200.", "the whole cell's rough r²SCAN force constants, by finite differences, in our DFT code, 4 runs (174 atoms): 169 to 190 s each on one H200."]}